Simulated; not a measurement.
{"series": "Thermal ALD from Ru(C6H6)(chd) and Al(CH3CH(CH2)CH3)3", "what_changes": "the film or its face", "about": "These values are gathered from the members' own records, and the series may have further members that aren't given here. A pair of members is compared in the methods that have both. The methods disagree on it if two put it in opposite orders, each by more than any stated margin, and it's otherwise too close to tell if one is within that margin. Signs are counted likewise. A percentage is null where the mean size is within the margin. Agreement between methods doesn't show that they're right.", "quantities": [{"quantity": "the lowest temperature at which one dose of the precursor by itself leaves a C atom a nm² in broken ligands, in K", "methods_and_checks": ["Our own mean-field simulations of thermal ALD on one face of the film, every 25 °C from 50 to 650 °C, with rate constants from plane-wave DFT: rev-vdW-DF2's structures and vibrations, and each functional's single points. Doses are 10 Pa of the precursor for 2 s and 100 Pa of each co-reactant for 10 s. optB88-vdW is close kin to rev-vdW-DF2, and RPBE has no dispersion, which can give a molecule a false barrier to landing. The model has only the film's own surface and buries free carbon only where a quantity says so, so it can miss the decomposition that ends a real window. It assumes that by-products never return, so that an uphill cycle can run, that a dose of Si or B limits itself, and that just one layer of a compound film can react in a cycle, and mixes freely. It also assumes that H and a co-reactant's own species don't crowd the precursor's, though in DFT's layers they do. Many windows rest on that, so a note gives rev-vdW-DF2's value with shared crowding where it differs. Each cycle has its own list of steps, whose choice can change a carbon-bearing precursor's growth hundreds of times, and decide whether there is any. A full layer can jam, since a step's products need their whole size in it, which can give a false lack of growth. Growth can be very sensitive to those sizes: making one residue 7% smaller cut one cycle's a hundredfold, and giving fragments that differ only in H their own sizes, in place of one, moved some onsets by over 200 K, in several functionals alike. Growth counts as the film's where it's near its composition, the precursor doesn't go on depositing with its residues, and no one foreign solid stays favoured, with over one atom a nm² of its foreign elements on the face, through all the doses (in unlimited growth, the precursor's) of the last cycle, or of most of the last ones where they swing. One usually is after some dose, so a real film may be impure. Growth doesn't count as self-limited where a longer dose of the precursor, or of a co-reactant with Al or Zn, was found to raise the deposit steeply, to several layers. All four functionals put every checked deposition from a halide, a carbonyl or RuO4 too far uphill, by about half of its enthalpy's mean size, so a lack of growth, or etching, may be false even where they agree. This model missed our pass mark against published processes (70% of each outcome right, and temperatures within 50 K, better than guessing their median and 75% in order). So did an earlier version, whose cases guided its changes. It ran at its own doses, on flat faces, and is fitted to no case, but wasn't built blind to any. Growth counted, self-limited or not, at any temperature that the paper tried, unless one foreign solid stayed favoured. The figures are rev-vdW-DF2's. Its new cases are too few for a pass. Of 6 processes that grew the metal, it grew it in 3, but all of those are just old cases with one more dose. In 6 that grew an oxide or a nitride, it grew no metal, but nothing else either. For 7 precursors, its temperatures of decomposition were a mean 219 K from the published ones (42% of the absolute temperature; +162 K with its sign), or 120 K (23%; +40 K) if their carbon can become graphite, against 85 K for guessing their median. Many of the published ones are only upper bounds, and one is disputed. On the old cases, which are no test of the changes, it grew the metal in 19 of the 24 that did (RPBE in 4, and rev-vdW-DF2 in 2 if every adsorbate crowds every other), and wrongly in 3 of the 11 that didn't. It was off by 78 K (16%; +58 K) in 18 lowest reported temperatures of growth, against 47 K for guessing, and by 267 K (50%; +255 K) in 8 of decomposition, or 126 K (24%; +37 K) with graphite, against 86 K. Temperatures outside 50 to 650 °C count as those ends, and without graphite 9 of the 15 precursors didn't decompose below 650 °C. Most of the processes that grew the metal burn the ligands of Ru, Rh or Ir, and none confirms the model's growth from a chloride, or of a silicide or an aluminide. The model also missed our pass mark on published processes for Co, Cu, Ni, Pt, W and four nitrides, with no silicide or aluminide among them. They were listed beforehand, but the model was then changed after runs on closely related cycles, and a few weren't calculated. In rev-vdW-DF2 it grew the metal in 13 of 15 that did (7 if every adsorbate crowds every other, and 4 in RPBE), though two of those were only a Cu precursor's own decomposition. The count stayed at 13 until more of nitrogen's steps were added, which made it 14, but that came after these results had been seen, so the gain is no test. It grew the metal in just 2 of 12 more that had been set aside as poorer tests. It grew a conducting nitride in 2 of 10 that did, and only from 450 °C. Of 28 that gave an oxide, another nitride or nothing, it wrongly grew the conductor in 11 (4 with that crowding), and nothing in 14. With O₂ or O₃ as the only co-reactant, all 12 processes of Co, Cu, Ni and W really gave oxides, but it gave the metal in 7. It was off by a mean 122 K (23% of the absolute temperature; +89 K with its sign) in 11 lowest reported temperatures of growth, most of all on the nitrides, against 79 K for guessing their median. In 11 temperatures of decomposition, many only bounds and none on Cu or Ni, it was off by 264 K (51%; +264 K), or 135 K (26%; +84 K) with graphite, against 66 K. Those figures count as 650 °C the 2 that didn't grow below that, and the 7 that didn't decompose (1 with graphite)."], "members": [{"member": "RuAl(100)", "note": "None up to 923 K in RPBE. Perhaps lower in rev-vdW-DF2 and optB88-vdW. Any metal from the precursor by itself grows at this compound face's rates, though it would soon cover the face, so such growth may be false. The precursor's carbon has no sink in the model's main runs, so any that stays shuts the face, and limits the growth by assumption. A lack of deposition by the precursor alone, or a window's upper end, is therefore no sign that it's stable. In the other limit, if its carbon can also become graphite with no barrier, which may be too easy, the precursor alone first goes on depositing at 475 °C in rev-vdW-DF2. Only bare C atoms and chains become graphite, so any other fragments can jam the face, and delay that by over 100 K.", "rev-vdW-DF2": 323.0, "r²SCAN+rVV10": 848.0, "optB88-vdW": 323.0}, {"member": "RuAl(110)", "note": "None up to 923 K in RPBE. Perhaps lower in rev-vdW-DF2, r²SCAN+rVV10 and optB88-vdW. The precursor's carbon has no sink in the model's main runs, so any that stays shuts the face, and limits the growth by assumption. A lack of deposition by the precursor alone, or a window's upper end, is therefore no sign that it's stable. In the other limit, if its carbon can also become graphite with no barrier, which may be too easy, the precursor alone first goes on depositing at 250 °C in rev-vdW-DF2. Only bare C atoms and chains become graphite, so any other fragments can jam the face, and delay that by over 100 K.", "rev-vdW-DF2": 323.0, "r²SCAN+rVV10": 323.0, "optB88-vdW": 323.0}], "agreement": {"margin": 25.0, "all methods": {"on_each_member's_sign": {"agree": 2, "disagree": 0}, "on_each_pair's_order": {"agree": 0, "disagree": 0, "too_close_to_tell": 1}}, "r²SCAN+rVV10 against rev-vdW-DF2": {"on_each_member's_sign": {"agree": 2, "disagree": 0}, "on_each_pair's_order": {"agree": 0, "disagree": 0, "too_close_to_tell": 1}, "mean_difference": 262.0, "mean_absolute_difference_as_percent_of_the_mean_size": 81.3, "mean_absolute_difference_in_changes_between_members_as_percent_of_their_mean_size": null}, "optB88-vdW against rev-vdW-DF2": {"on_each_member's_sign": {"agree": 2, "disagree": 0}, "on_each_pair's_order": {"agree": 0, "disagree": 0, "too_close_to_tell": 1}, "mean_difference": 0.0, "mean_absolute_difference_as_percent_of_the_mean_size": 0.0, "mean_absolute_difference_in_changes_between_members_as_percent_of_their_mean_size": null}}}, {"quantity": "the lowest temperature at which the precursor by itself goes on depositing if its carbon can also become graphite with no barrier, in K", "methods_and_checks": ["Our own mean-field simulations of thermal ALD on one face of the film, every 25 °C from 50 to 650 °C, with rate constants from plane-wave DFT: rev-vdW-DF2's structures and vibrations, and each functional's single points. Doses are 10 Pa of the precursor for 2 s and 100 Pa of each co-reactant for 10 s. optB88-vdW is close kin to rev-vdW-DF2, and RPBE has no dispersion, which can give a molecule a false barrier to landing. The model has only the film's own surface and buries free carbon only where a quantity says so, so it can miss the decomposition that ends a real window. It assumes that by-products never return, so that an uphill cycle can run, that a dose of Si or B limits itself, and that just one layer of a compound film can react in a cycle, and mixes freely. It also assumes that H and a co-reactant's own species don't crowd the precursor's, though in DFT's layers they do. Many windows rest on that, so a note gives rev-vdW-DF2's value with shared crowding where it differs. Each cycle has its own list of steps, whose choice can change a carbon-bearing precursor's growth hundreds of times, and decide whether there is any. A full layer can jam, since a step's products need their whole size in it, which can give a false lack of growth. Growth can be very sensitive to those sizes: making one residue 7% smaller cut one cycle's a hundredfold, and giving fragments that differ only in H their own sizes, in place of one, moved some onsets by over 200 K, in several functionals alike. Growth counts as the film's where it's near its composition, the precursor doesn't go on depositing with its residues, and no one foreign solid stays favoured, with over one atom a nm² of its foreign elements on the face, through all the doses (in unlimited growth, the precursor's) of the last cycle, or of most of the last ones where they swing. One usually is after some dose, so a real film may be impure. Growth doesn't count as self-limited where a longer dose of the precursor, or of a co-reactant with Al or Zn, was found to raise the deposit steeply, to several layers. All four functionals put every checked deposition from a halide, a carbonyl or RuO4 too far uphill, by about half of its enthalpy's mean size, so a lack of growth, or etching, may be false even where they agree. This model missed our pass mark against published processes (70% of each outcome right, and temperatures within 50 K, better than guessing their median and 75% in order). So did an earlier version, whose cases guided its changes. It ran at its own doses, on flat faces, and is fitted to no case, but wasn't built blind to any. Growth counted, self-limited or not, at any temperature that the paper tried, unless one foreign solid stayed favoured. The figures are rev-vdW-DF2's. Its new cases are too few for a pass. Of 6 processes that grew the metal, it grew it in 3, but all of those are just old cases with one more dose. In 6 that grew an oxide or a nitride, it grew no metal, but nothing else either. For 7 precursors, its temperatures of decomposition were a mean 219 K from the published ones (42% of the absolute temperature; +162 K with its sign), or 120 K (23%; +40 K) if their carbon can become graphite, against 85 K for guessing their median. Many of the published ones are only upper bounds, and one is disputed. On the old cases, which are no test of the changes, it grew the metal in 19 of the 24 that did (RPBE in 4, and rev-vdW-DF2 in 2 if every adsorbate crowds every other), and wrongly in 3 of the 11 that didn't. It was off by 78 K (16%; +58 K) in 18 lowest reported temperatures of growth, against 47 K for guessing, and by 267 K (50%; +255 K) in 8 of decomposition, or 126 K (24%; +37 K) with graphite, against 86 K. Temperatures outside 50 to 650 °C count as those ends, and without graphite 9 of the 15 precursors didn't decompose below 650 °C. Most of the processes that grew the metal burn the ligands of Ru, Rh or Ir, and none confirms the model's growth from a chloride, or of a silicide or an aluminide. The model also missed our pass mark on published processes for Co, Cu, Ni, Pt, W and four nitrides, with no silicide or aluminide among them. They were listed beforehand, but the model was then changed after runs on closely related cycles, and a few weren't calculated. In rev-vdW-DF2 it grew the metal in 13 of 15 that did (7 if every adsorbate crowds every other, and 4 in RPBE), though two of those were only a Cu precursor's own decomposition. The count stayed at 13 until more of nitrogen's steps were added, which made it 14, but that came after these results had been seen, so the gain is no test. It grew the metal in just 2 of 12 more that had been set aside as poorer tests. It grew a conducting nitride in 2 of 10 that did, and only from 450 °C. Of 28 that gave an oxide, another nitride or nothing, it wrongly grew the conductor in 11 (4 with that crowding), and nothing in 14. With O₂ or O₃ as the only co-reactant, all 12 processes of Co, Cu, Ni and W really gave oxides, but it gave the metal in 7. It was off by a mean 122 K (23% of the absolute temperature; +89 K with its sign) in 11 lowest reported temperatures of growth, most of all on the nitrides, against 79 K for guessing their median. In 11 temperatures of decomposition, many only bounds and none on Cu or Ni, it was off by 264 K (51%; +264 K), or 135 K (26%; +84 K) with graphite, against 66 K. Those figures count as 650 °C the 2 that didn't grow below that, and the 7 that didn't decompose (1 with graphite)."], "members": [{"member": "RuAl(100)", "note": "No temperature can be given in r²SCAN+rVV10 and RPBE. Any metal from the precursor by itself grows at this compound face's rates, though it would soon cover the face, so such growth may be false. The precursor's carbon has no sink in the model's main runs, so any that stays shuts the face, and limits the growth by assumption. A lack of deposition by the precursor alone, or a window's upper end, is therefore no sign that it's stable. In the other limit, if its carbon can also become graphite with no barrier, which may be too easy, the precursor alone first goes on depositing at 475 °C in rev-vdW-DF2. Only bare C atoms and chains become graphite, so any other fragments can jam the face, and delay that by over 100 K.", "rev-vdW-DF2": 748.0, "optB88-vdW": 723.0}, {"member": "RuAl(110)", "note": "No temperature can be given in RPBE. With shared crowding, 598 K. The precursor's carbon has no sink in the model's main runs, so any that stays shuts the face, and limits the growth by assumption. A lack of deposition by the precursor alone, or a window's upper end, is therefore no sign that it's stable. In the other limit, if its carbon can also become graphite with no barrier, which may be too easy, the precursor alone first goes on depositing at 250 °C in rev-vdW-DF2. Only bare C atoms and chains become graphite, so any other fragments can jam the face, and delay that by over 100 K.", "rev-vdW-DF2": 523.0, "r²SCAN+rVV10": 473.0, "optB88-vdW": 573.0}], "agreement": {"margin": 25.0, "all methods": {"on_each_member's_sign": {"agree": 2, "disagree": 0}, "on_each_pair's_order": {"agree": 1, "disagree": 0}}, "optB88-vdW against rev-vdW-DF2": {"on_each_member's_sign": {"agree": 2, "disagree": 0}, "on_each_pair's_order": {"agree": 1, "disagree": 0}, "mean_difference": 12.5, "mean_absolute_difference_as_percent_of_the_mean_size": 5.9, "mean_absolute_difference_in_changes_between_members_as_percent_of_their_mean_size": 33.3}}}, {"quantity": "the width of the film's window of self-limited growth up to 400 °C, in K (25 for each temperature in it)", "methods_and_checks": ["Our own mean-field simulations of thermal ALD on one face of the film, every 25 °C from 50 to 650 °C, with rate constants from plane-wave DFT: rev-vdW-DF2's structures and vibrations, and each functional's single points. Doses are 10 Pa of the precursor for 2 s and 100 Pa of each co-reactant for 10 s. optB88-vdW is close kin to rev-vdW-DF2, and RPBE has no dispersion, which can give a molecule a false barrier to landing. The model has only the film's own surface and buries free carbon only where a quantity says so, so it can miss the decomposition that ends a real window. It assumes that by-products never return, so that an uphill cycle can run, that a dose of Si or B limits itself, and that just one layer of a compound film can react in a cycle, and mixes freely. It also assumes that H and a co-reactant's own species don't crowd the precursor's, though in DFT's layers they do. Many windows rest on that, so a note gives rev-vdW-DF2's value with shared crowding where it differs. Each cycle has its own list of steps, whose choice can change a carbon-bearing precursor's growth hundreds of times, and decide whether there is any. A full layer can jam, since a step's products need their whole size in it, which can give a false lack of growth. Growth can be very sensitive to those sizes: making one residue 7% smaller cut one cycle's a hundredfold, and giving fragments that differ only in H their own sizes, in place of one, moved some onsets by over 200 K, in several functionals alike. Growth counts as the film's where it's near its composition, the precursor doesn't go on depositing with its residues, and no one foreign solid stays favoured, with over one atom a nm² of its foreign elements on the face, through all the doses (in unlimited growth, the precursor's) of the last cycle, or of most of the last ones where they swing. One usually is after some dose, so a real film may be impure. Growth doesn't count as self-limited where a longer dose of the precursor, or of a co-reactant with Al or Zn, was found to raise the deposit steeply, to several layers. All four functionals put every checked deposition from a halide, a carbonyl or RuO4 too far uphill, by about half of its enthalpy's mean size, so a lack of growth, or etching, may be false even where they agree. This model missed our pass mark against published processes (70% of each outcome right, and temperatures within 50 K, better than guessing their median and 75% in order). So did an earlier version, whose cases guided its changes. It ran at its own doses, on flat faces, and is fitted to no case, but wasn't built blind to any. Growth counted, self-limited or not, at any temperature that the paper tried, unless one foreign solid stayed favoured. The figures are rev-vdW-DF2's. Its new cases are too few for a pass. Of 6 processes that grew the metal, it grew it in 3, but all of those are just old cases with one more dose. In 6 that grew an oxide or a nitride, it grew no metal, but nothing else either. For 7 precursors, its temperatures of decomposition were a mean 219 K from the published ones (42% of the absolute temperature; +162 K with its sign), or 120 K (23%; +40 K) if their carbon can become graphite, against 85 K for guessing their median. Many of the published ones are only upper bounds, and one is disputed. On the old cases, which are no test of the changes, it grew the metal in 19 of the 24 that did (RPBE in 4, and rev-vdW-DF2 in 2 if every adsorbate crowds every other), and wrongly in 3 of the 11 that didn't. It was off by 78 K (16%; +58 K) in 18 lowest reported temperatures of growth, against 47 K for guessing, and by 267 K (50%; +255 K) in 8 of decomposition, or 126 K (24%; +37 K) with graphite, against 86 K. Temperatures outside 50 to 650 °C count as those ends, and without graphite 9 of the 15 precursors didn't decompose below 650 °C. Most of the processes that grew the metal burn the ligands of Ru, Rh or Ir, and none confirms the model's growth from a chloride, or of a silicide or an aluminide. The model also missed our pass mark on published processes for Co, Cu, Ni, Pt, W and four nitrides, with no silicide or aluminide among them. They were listed beforehand, but the model was then changed after runs on closely related cycles, and a few weren't calculated. In rev-vdW-DF2 it grew the metal in 13 of 15 that did (7 if every adsorbate crowds every other, and 4 in RPBE), though two of those were only a Cu precursor's own decomposition. The count stayed at 13 until more of nitrogen's steps were added, which made it 14, but that came after these results had been seen, so the gain is no test. It grew the metal in just 2 of 12 more that had been set aside as poorer tests. It grew a conducting nitride in 2 of 10 that did, and only from 450 °C. Of 28 that gave an oxide, another nitride or nothing, it wrongly grew the conductor in 11 (4 with that crowding), and nothing in 14. With O₂ or O₃ as the only co-reactant, all 12 processes of Co, Cu, Ni and W really gave oxides, but it gave the metal in 7. It was off by a mean 122 K (23% of the absolute temperature; +89 K with its sign) in 11 lowest reported temperatures of growth, most of all on the nitrides, against 79 K for guessing their median. In 11 temperatures of decomposition, many only bounds and none on Cu or Ni, it was off by 264 K (51%; +264 K), or 135 K (26%; +84 K) with graphite, against 66 K. Those figures count as 650 °C the 2 that didn't grow below that, and the 7 that didn't decompose (1 with graphite)."], "members": [{"member": "RuAl(100)", "note": "Any metal from the precursor by itself grows at this compound face's rates, though it would soon cover the face, so such growth may be false. The precursor's carbon has no sink in the model's main runs, so any that stays shuts the face, and limits the growth by assumption. A lack of deposition by the precursor alone, or a window's upper end, is therefore no sign that it's stable. In the other limit, if its carbon can also become graphite with no barrier, which may be too easy, the precursor alone first goes on depositing at 475 °C in rev-vdW-DF2. Only bare C atoms and chains become graphite, so any other fragments can jam the face, and delay that by over 100 K.", "rev-vdW-DF2": 0.0, "r²SCAN+rVV10": 0.0, "optB88-vdW": 0.0, "RPBE": 0.0}, {"member": "RuAl(110)", "note": "The precursor's carbon has no sink in the model's main runs, so any that stays shuts the face, and limits the growth by assumption. A lack of deposition by the precursor alone, or a window's upper end, is therefore no sign that it's stable. In the other limit, if its carbon can also become graphite with no barrier, which may be too easy, the precursor alone first goes on depositing at 250 °C in rev-vdW-DF2. Only bare C atoms and chains become graphite, so any other fragments can jam the face, and delay that by over 100 K.", "rev-vdW-DF2": 0.0, "r²SCAN+rVV10": 0.0, "optB88-vdW": 0.0, "RPBE": 0.0}], "agreement": {"margin": 25.0, "all methods but RPBE": {"on_each_member's_sign": {"agree": 0, "disagree": 0, "too_close_to_tell": 2}, "on_each_pair's_order": {"agree": 0, "disagree": 0, "too_close_to_tell": 1}}, "all methods": {"on_each_member's_sign": {"agree": 0, "disagree": 0, "too_close_to_tell": 2}, "on_each_pair's_order": {"agree": 0, "disagree": 0, "too_close_to_tell": 1}}, "r²SCAN+rVV10 against rev-vdW-DF2": {"on_each_member's_sign": {"agree": 0, "disagree": 0, "too_close_to_tell": 2}, "on_each_pair's_order": {"agree": 0, "disagree": 0, "too_close_to_tell": 1}, "mean_difference": 0.0, "mean_absolute_difference_as_percent_of_the_mean_size": null, "mean_absolute_difference_in_changes_between_members_as_percent_of_their_mean_size": null}, "optB88-vdW against rev-vdW-DF2": {"on_each_member's_sign": {"agree": 0, "disagree": 0, "too_close_to_tell": 2}, "on_each_pair's_order": {"agree": 0, "disagree": 0, "too_close_to_tell": 1}, "mean_difference": 0.0, "mean_absolute_difference_as_percent_of_the_mean_size": null, "mean_absolute_difference_in_changes_between_members_as_percent_of_their_mean_size": null}, "RPBE against rev-vdW-DF2": {"on_each_member's_sign": {"agree": 0, "disagree": 0, "too_close_to_tell": 2}, "on_each_pair's_order": {"agree": 0, "disagree": 0, "too_close_to_tell": 1}, "mean_difference": 0.0, "mean_absolute_difference_as_percent_of_the_mean_size": null, "mean_absolute_difference_in_changes_between_members_as_percent_of_their_mean_size": null}}}]}